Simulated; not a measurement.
{"material": "Pm-3n Mo₃Ge(110) on I-42d AgAlTe₂(110)", "family": "metals on semiconductors and insulators", "design": {"substrate": "AgAlTe2", "film": "Mo3Ge", "fit": 1}, "method": "One abrupt interface between two stoichiometric slabs in vacuum, at 0 K, with the film strained to the substrate. Indices are on the axes of each space group's standard setting. Each crystal was relaxed beforehand in r²SCAN+rVV10 in VASP. The learned potential PET-MAD ranked its faces and endings, and with D3 chose the arrangement, and but for magnetic metals and some other magnets set the film's thinning and inner displacements and each slab's far face, which DFT holds as they are. r²SCAN+rVV10 in our DFT code (PAW, 480 eV, dipole correction) relaxed up to 6 Å on each side of the interface, and the same atoms of each slab alone, for up to three pairs of endings. The values are those of the pair with the highest work of separation less the cost of its two cuts, which is the potential's less what the bare slabs gain in DFT. Band edges are those of the unstrained bulk crystals in HSE06, plus any spin–orbit shift from r²SCAN in VASP, lined up by the atoms' potentials in each slab's middle, and followed to the interface along any field there.", "check_against_measurements": {"summary": "The barriers were compared with published measurements on 249 pairs, whatever face was measured and with a pair's two barriers related by its measured gap, and were 0.45 eV off for electrons and 0.53 for holes (root mean square), with the largest misses on wide gaps. Their differences between two substrates under one metal beat predicting none, though for electrons only narrowly without the gaps of over 5 eV, but those between two metals on one substrate didn't: they were 0.44 eV off against 0.38, though 70% of those measured at 0.2 eV or more had the right sign. The works were compared with those of 62 pairs, mostly from liquid drops on ceramics or glass and then raised by 28% (the median by which the solid metals' calculated surface energies exceed their liquids' measured surface tensions), and were 0.76 J/m² too high on average, most of all on nitrides, SiC and diamond, and their differences were worse than predicting none (1.04 against 0.54 J/m²). The dipole is unchecked. Where two metals' barriers were calculated to differ by 0.65 eV or more, the measured difference was typically a third of that, so a ranking of metals is the calculation's, and may not hold in real contacts. The 25 electron barriers that were calculated at 0.6 eV or less, with 1.5 eV or more for holes, were 0.5 eV too low on average. About a fifth of the library was added after this comparison: most of its magnets, ordered alloys and semimetals, every crystal of over 24 atoms, and those with Pr, Nd or a noble gas. Eleven electron barriers with those metals, seven of them Cr's, were then 0.77 eV off, or 0.43 without Cr on BN, which was 2.2 eV too low. Three more were stopped unfinished.", "properties": {"electron barrier": {"bar": "missed, with an error in a change of substrate of 0.63 eV, against a bar of 0.40 and 1.31 for predicting no change", "least_change_taken_as_resolved": "0.65 eV"}, "hole barrier": {"bar": "missed, with an error in a change of substrate of 0.80 eV, against a bar of 0.40 and 1.71 for predicting no change", "least_change_taken_as_resolved": "0.8 eV"}}, "failed": {"a barrier's change between two metals on one substrate": "an error of 0.44 eV, against a bar of 0.40 and 0.38 for predicting no change", "work of separation": "an error in a change of 1.04 J/m², against a bar of 0.45 and 0.54 for predicting no change"}}, "known_limit": "Against measurements of liquid metals on crystals with a gap, this method's works of separation did worse than predicting no change. They are those of ideal, clean faces, and can be many times the measured ones, above all on diamond, SiC and nitrides. Our DFT code often warns that a k-mesh, which is shifted off Γ, lacks the crystal's symmetry. For 107 bulk crystals with that warning, the HSE06 gaps were within 0.1 eV of VASP's. Its effect on the slabs is untested.", "warnings": ["Nothing tests how far the two crystals would react in time, or whether this interface could be grown. Other faces, endings or oxygen contents can give very different values."], "caution": "Some of these results are doubtful; see the notes after them.", "substrate": {"formula": "AgAlTe2", "space_group": "I-42d", "lattice_lengths_A": [6.338, 6.338, 12.03], "face": "(110)", "cells_in_the_ending": 1, "outer_planes_before_relaxing": "AgAlTe₂, AgAlTe₂ at 2.3 Å", "on_the_relaxed_bare_face": "each element's outermost atom lies at a depth of 0.0 Å for Te, 1.2 Å for Al and 1.3 Å for Ag", "hse06_gap_eV": 1.96, "r2scan_rvv10_gap_without_spin_orbit_coupling_eV": 1.71, "spin_orbit_coupling_included": true, "bare_ionisation_energy_eV": 5.51, "bare_electron_affinity_eV": 3.55}, "film": {"formula": "Mo3Ge", "space_group": "Pm-3n", "lattice_lengths_A": [4.932, 4.932, 4.932], "face": "(110)", "cells_in_the_ending": 1, "outer_planes_before_relaxing": "Mo₂, Mo₂ at 0.9 Å, Mo₂ at 1.7 Å, Ge₂ at 2.6 Å", "on_the_relaxed_bare_face": "each element's outermost atom lies at a depth of 0.0 Å for Mo and 2.5 Å for Ge", "note": "The lattice lengths are the unstrained crystal's, and the bare levels the strained film's.", "bare_work_function_eV": 4.02}, "fit": "3 cells of Mo₃Ge(110) on 2 of AgAlTe₂(110), with [1-11] along [1-10], in 107.8 Å² and 168 atoms; the film is strained by +4.9% and −0.4% in the plane and −1.5% along its normal", "values": {"electron_barrier_eV": 0.89, "hole_barrier_eV": 1.07, "work_of_separation_J_per_m2": 2.64, "shortest_distance_across_A": 2.62, "interface_dipole_eV": -0.43}, "standard_errors": {}, "definitions": {"electron_barrier_eV": "The substrate's conduction edge less the Fermi level.", "hole_barrier_eV": "The Fermi level less the substrate's valence edge.", "work_of_separation_J_per_m2": "The energy to part the interface into two relaxed slabs, with the film still strained.", "shortest_distance_across_A": "The shortest distance between an atom of the substrate and one of the film.", "interface_dipole_eV": "How far joining raises the film's levels against the substrate's, from where a common vacuum level puts them."}, "search": ["the learned potential PET-MAD, with D3's dispersion, relaxed 64 placings of 3 pairs of endings, and has a work of separation of 2.72 J/m² for this one", "AgAlTe₂ ends, before relaxing and in one cell of its face, in AgAlTe₂, AgAlTe₂ at 2.3 Å", "Mo₃Ge ends, before relaxing and in one cell of its face, in Mo₂, Mo₂ at 0.9 Å, Mo₂ at 1.7 Å, Ge₂ at 2.6 Å"], "other_endings": ["in the same DFT with Mo₃Ge ending in Ge, Mo₂ at 0.9 Å, Mo₂ at 1.7 Å, Mo₂ at 2.6 Å (the cut goes through a plane of Ge₂, and leaves it partly filled, with Ge), which ranks 1.02 J/m² behind: electron barrier 0.86 eV, hole barrier 1.10 eV, dipole +0.20 eV and work of separation 1.64 J/m², with a bare work function of 4.61 eV for Mo₃Ge and Ge–Ag nearest across (its joined cell's furthest atom, of Te, moved 2.03 Å; less sure, for a rearranged joined cell and the start of a reaction or of mixing)"], "bonding": "shortest distance across 2.62 Å (Mo–Al, the film's atom first); contacts within 1.17 times their covalent radii and 0.7 Å of both atoms' shortest: Mo–Al 12.1 per nm² at 2.62–3.00 Å, Mo–Te 16.7 per nm² at 2.68–3.30 Å, Mo–Ag 11.1 per nm² at 2.75–3.39 Å", "structure": {"cell_A": [[5.355, 7.187, 0.0], [-9.647, 7.187, 0.0], [0.0, 0.0, 46.08]], "symbols": "Te Ag Al Te Te Ag Al Te Te Ag Al Te Te Ag Al Te Te Ag Al Te Te Ag Al Te Te Ag Al Te Te Ag Al Te Te Ag Al Te Te Ag Al Te Te Ag Al Te Te Ag Al Te Te Ag Al Te Te Ag Al Te Te Ag Al Te Te Ag Al Te Te Ag Al Te Te Ag Al Te Ge Ge Mo Mo Mo Mo Mo Mo Ge Ge Mo Mo Mo Mo Mo Mo Ge Ge Mo Mo Mo Mo Mo Mo Ge Ge Mo Mo Mo Mo Mo Mo Ge Ge Mo Mo Mo Mo Mo Mo Ge Ge Mo Mo Mo Mo Mo Mo Ge Ge Mo Mo Mo Mo Mo Mo Ge Ge Mo Mo Mo Mo Mo Mo Ge Ge Mo Mo Mo Mo Mo Mo Ge Ge Mo Mo Mo Mo Mo Mo Ge Ge Mo Mo Mo Mo Mo Mo Ge Ge Mo Mo Mo Mo Mo Mo", "substrate_atoms": 72, "positions_from_the_learned_potential_A": [[0.2, 2.84, 6.94], [-0.34, 0.5, 8.21], [2.14, 3.8, 8.2], [2.62, 6.29, 7.59], [-5.67, 9.89, 9.68], [-0.66, 3.46, 9.49], [-5.91, 7.27, 9.77], [-0.85, 6.29, 9.91], [2.86, 6.36, 11.9], [-6.97, 10.78, 11.99], [0.0, 0.0, 11.99], [0.08, 2.62, 12.08], [-0.99, 6.22, 14.14], [-5.9, 7.19, 14.23], [-1.07, 3.59, 14.23], [-5.71, 9.96, 14.33], [0.19, 2.77, 16.38], [0.0, 0.0, 16.48], [-6.97, 10.78, 16.48], [2.76, 6.22, 16.57], [-5.82, 9.81, 18.62], [-1.07, 3.59, 18.72], [-5.9, 7.19, 18.72], [-0.89, 6.36, 18.81], [2.88, 6.16, 20.78], [-6.85, 10.5, 21.08], [5.27, 7.16, 20.86], [0.16, 2.54, 20.92], [-1.03, 5.86, 22.83], [-6.26, 7.83, 22.69], [-1.08, 3.26, 23.07], [-5.7, 10.38, 23.63], [0.41, 2.86, 25.34], [-6.93, 6.92, 25.39], [-4.21, 10.01, 25.78], [3.13, 6.56, 25.51], [-1.94, 10.03, 6.94], [-2.49, 7.69, 8.21], [-0.0, 10.99, 8.2], [-4.88, 6.29, 7.59], [-3.52, 2.7, 9.68], [-2.8, 10.65, 9.49], [1.59, 7.27, 9.77], [-8.35, 6.29, 9.91], [-4.64, 6.36, 11.9], [0.53, 10.78, 11.99], [-2.15, 7.19, 11.99], [-2.07, 9.81, 12.08], [-3.14, 13.4, 14.14], [1.6, 7.19, 14.23], [-3.22, 10.78, 14.23], [-3.56, 2.77, 14.33], [-1.96, 9.96, 16.38], [-2.15, 7.19, 16.48], [0.53, 10.78, 16.48], [-4.74, 6.22, 16.57], [1.68, 9.81, 18.62], [-3.22, 10.78, 18.72], [1.6, 7.19, 18.72], [-8.39, 6.36, 18.81], [-4.64, 6.41, 20.86], [0.53, 10.71, 21.04], [-2.18, 7.37, 20.9], [-2.17, 9.99, 21.29], [-8.82, 6.61, 23.24], [1.56, 6.64, 23.19], [-2.96, 11.26, 23.74], [1.91, 9.44, 23.22], [-1.67, 8.66, 24.85], [-2.03, 6.03, 25.38], [0.89, 10.01, 25.69], [-5.48, 4.99, 24.14], [-4.2, 10.03, 39.13], [-6.87, 6.53, 39.14], [-6.7, 9.3, 38.4], [-9.36, 7.26, 38.4], [-2.86, 11.87, 37.53], [-5.71, 4.68, 37.52], [-6.83, 7.46, 36.69], [0.41, 1.9, 36.69], [-4.02, 13.67, 35.84], [-1.68, 10.08, 35.85], [-6.91, 5.56, 35.01], [-4.15, 10.99, 35.01], [-8.03, 8.28, 34.15], [-5.53, 8.28, 34.14], [-1.65, 10.97, 33.28], [-4.06, 12.76, 33.29], [-4.19, 10.07, 32.43], [-6.87, 6.48, 32.43], [-6.73, 9.16, 31.58], [-9.32, 7.39, 31.58], [-2.85, 11.87, 30.71], [-5.72, 4.68, 30.7], [-6.84, 7.37, 29.85], [0.41, 1.98, 29.88], [-4.0, 13.66, 29.03], [-1.7, 10.11, 28.89], [-6.91, 5.6, 28.05], [-4.15, 11.06, 28.15], [-8.02, 8.35, 27.46], [-5.51, 8.32, 27.47], [-1.71, 10.97, 26.25], [-4.06, 12.87, 26.51], [0.8, 10.03, 39.13], [-1.87, 6.53, 39.14], [-1.7, 9.3, 38.4], [-4.36, 7.26, 38.4], [-3.21, 4.68, 37.53], [-0.71, 4.68, 37.52], [-1.83, 7.46, 36.69], [-4.23, 9.09, 36.69], [-4.37, 6.48, 35.84], [-2.04, 2.89, 35.85], [-1.91, 5.56, 35.01], [-4.5, 3.8, 35.01], [-3.03, 8.28, 34.15], [-0.53, 8.28, 34.14], [-2.0, 3.78, 33.28], [-4.41, 5.58, 33.29], [0.81, 10.07, 32.43], [-1.87, 6.48, 32.43], [-1.74, 9.17, 31.54], [-4.32, 7.4, 31.58], [-3.21, 4.68, 30.73], [-0.71, 4.68, 30.71], [-1.82, 7.38, 29.84], [-4.22, 9.18, 29.88], [-4.36, 6.47, 29.08], [-2.06, 2.89, 29.09], [-1.95, 5.49, 28.1], [-4.5, 3.84, 28.14], [-3.06, 8.2, 27.34], [-0.47, 8.22, 27.35], [-2.0, 3.53, 26.58], [-4.56, 5.7, 26.55], [0.45, 2.84, 39.13], [3.13, 6.53, 39.14], [-2.06, 2.11, 38.4], [0.64, 7.26, 38.4], [1.79, 4.68, 37.53], [-5.36, 11.87, 37.52], [3.17, 7.46, 36.69], [0.77, 9.09, 36.69], [0.63, 6.48, 35.84], [-6.68, 10.08, 35.85], [3.09, 5.56, 35.01], [0.5, 3.8, 35.01], [1.97, 8.28, 34.15], [-0.88, 1.09, 34.14], [-6.65, 10.97, 33.28], [0.59, 5.58, 33.29], [0.45, 2.89, 32.43], [3.13, 6.48, 32.43], [-2.1, 1.96, 31.58], [0.67, 7.39, 31.58], [1.79, 4.68, 30.72], [-5.35, 11.88, 30.72], [3.18, 7.36, 29.86], [0.74, 9.17, 29.87], [0.62, 6.46, 29.06], [-6.68, 10.14, 29.05], [3.1, 5.51, 28.1], [0.5, 3.86, 28.14], [1.98, 8.26, 27.46], [-0.84, 1.13, 27.41], [-6.71, 10.69, 26.41], [0.65, 5.72, 26.54]], "relaxed_positions_A": [[0.2, 2.84, 6.94], [-0.34, 0.5, 8.21], [2.14, 3.8, 8.2], [2.62, 6.29, 7.59], [-5.67, 9.89, 9.68], [-0.66, 3.46, 9.49], [-5.91, 7.27, 9.77], [-0.85, 6.29, 9.91], [2.86, 6.36, 11.9], [-6.97, 10.78, 11.99], [0.0, 0.0, 11.99], [0.08, 2.62, 12.08], [-0.99, 6.22, 14.14], [-5.9, 7.19, 14.23], [-1.07, 3.59, 14.23], [-5.71, 9.96, 14.33], [0.19, 2.77, 16.38], [0.0, 0.0, 16.48], [-6.97, 10.78, 16.48], [2.76, 6.22, 16.57], [-5.82, 9.81, 18.62], [-1.07, 3.59, 18.72], [-5.9, 7.19, 18.72], [-0.89, 6.36, 18.81], [2.9, 6.15, 20.75], [-6.84, 10.49, 21.1], [5.29, 7.18, 20.87], [0.16, 2.57, 20.89], [-0.97, 5.88, 22.86], [-6.2, 7.84, 22.71], [-1.09, 3.27, 23.05], [-5.72, 10.4, 23.65], [0.36, 2.91, 25.35], [-6.9, 6.97, 25.45], [-4.24, 9.99, 25.83], [3.12, 6.61, 25.58], [-1.94, 10.03, 6.94], [-2.49, 7.69, 8.21], [-0.0, 10.99, 8.2], [-4.88, 6.29, 7.59], [-3.52, 2.7, 9.68], [-2.8, 10.65, 9.49], [1.59, 7.27, 9.77], [-8.35, 6.29, 9.91], [-4.64, 6.36, 11.9], [0.53, 10.78, 11.99], [-2.15, 7.19, 11.99], [-2.07, 9.81, 12.08], [-3.14, 13.4, 14.14], [1.6, 7.19, 14.23], [-3.22, 10.78, 14.23], [-3.56, 2.77, 14.33], [-1.96, 9.96, 16.38], [-2.15, 7.19, 16.48], [0.53, 10.78, 16.48], [-4.74, 6.22, 16.57], [1.68, 9.81, 18.62], [-3.22, 10.78, 18.72], [1.6, 7.19, 18.72], [-8.39, 6.36, 18.81], [-4.64, 6.4, 20.87], [0.48, 10.69, 21.03], [-2.16, 7.36, 20.93], [-2.2, 9.99, 21.31], [-8.76, 6.65, 23.24], [1.63, 6.67, 23.18], [-2.98, 11.3, 23.81], [1.89, 9.46, 23.17], [-1.68, 8.69, 24.94], [-2.07, 6.04, 25.37], [0.9, 10.03, 25.72], [-5.44, 5.01, 24.19], [-4.22, 10.03, 39.2], [-6.89, 6.53, 39.2], [-6.73, 9.3, 38.47], [-9.38, 7.26, 38.47], [-2.88, 11.87, 37.6], [-5.73, 4.69, 37.58], [-6.85, 7.47, 36.76], [0.39, 1.91, 36.76], [-4.04, 13.67, 35.91], [-1.71, 10.08, 35.91], [-6.94, 5.57, 35.07], [-4.17, 10.99, 35.08], [-8.05, 8.28, 34.21], [-5.55, 8.28, 34.21], [-1.67, 10.97, 33.35], [-4.08, 12.77, 33.35], [-4.21, 10.08, 32.49], [-6.89, 6.48, 32.49], [-6.76, 9.16, 31.64], [-9.34, 7.39, 31.64], [-2.86, 11.88, 30.77], [-5.75, 4.66, 30.8], [-6.87, 7.38, 29.92], [0.37, 1.99, 29.98], [-4.06, 13.66, 29.09], [-1.71, 10.11, 28.98], [-6.94, 5.63, 28.12], [-4.13, 11.07, 28.22], [-8.06, 8.35, 27.53], [-5.52, 8.33, 27.54], [-1.77, 11.08, 26.31], [-4.04, 12.84, 26.55], [0.78, 10.03, 39.2], [-1.89, 6.53, 39.2], [-1.73, 9.3, 38.47], [-4.38, 7.26, 38.47], [-3.23, 4.69, 37.6], [-0.73, 4.69, 37.58], [-1.85, 7.47, 36.76], [-4.25, 9.09, 36.76], [-4.4, 6.48, 35.91], [-2.06, 2.9, 35.91], [-1.94, 5.57, 35.07], [-4.52, 3.8, 35.08], [-3.05, 8.28, 34.21], [-0.55, 8.28, 34.21], [-2.02, 3.79, 33.35], [-4.44, 5.58, 33.35], [0.79, 10.08, 32.49], [-1.89, 6.48, 32.49], [-1.76, 9.15, 31.61], [-4.34, 7.41, 31.65], [-3.23, 4.71, 30.79], [-0.75, 4.69, 30.79], [-1.83, 7.38, 29.9], [-4.24, 9.19, 29.95], [-4.39, 6.48, 29.15], [-2.09, 2.92, 29.14], [-1.97, 5.53, 28.14], [-4.56, 3.85, 28.21], [-3.06, 8.24, 27.43], [-0.48, 8.23, 27.41], [-2.0, 3.56, 26.64], [-4.56, 5.7, 26.62], [0.43, 2.84, 39.2], [3.11, 6.53, 39.2], [-2.08, 2.11, 38.47], [0.62, 7.26, 38.47], [1.77, 4.69, 37.6], [-5.38, 11.88, 37.58], [3.15, 7.47, 36.76], [0.75, 9.09, 36.76], [0.61, 6.48, 35.91], [-6.71, 10.08, 35.91], [3.06, 5.57, 35.07], [0.48, 3.8, 35.08], [1.95, 8.28, 34.21], [-0.9, 1.09, 34.21], [-6.67, 10.97, 33.35], [0.56, 5.58, 33.35], [0.43, 2.89, 32.49], [3.11, 6.48, 32.49], [-2.12, 1.96, 31.63], [0.65, 7.4, 31.64], [1.78, 4.69, 30.79], [-5.38, 11.88, 30.8], [3.15, 7.35, 29.92], [0.73, 9.2, 29.96], [0.63, 6.46, 29.1], [-6.68, 10.15, 29.1], [3.06, 5.47, 28.11], [0.49, 3.86, 28.23], [1.96, 8.29, 27.51], [-0.84, 1.17, 27.47], [-6.76, 10.61, 26.45], [0.6, 5.59, 26.58]], "largest_force_eV_per_A": 0.047}, "notes_on_the_results": {"warnings": ["The joined cell has rearranged, moving an atom of Al in AgAlTe₂ by 2.9 Å, and another search could end elsewhere.", "The crystals have begun to react or mix, and the values include that. These atoms have lost at least half of their shortest bonds to their own crystal, and are bonded to the other: 1 Te of AgAlTe₂ (from Al to Mo) and 1 Te of AgAlTe₂ (from Ag to Mo)."]}, "run_times": ["structure search with the learned potential PET-MAD and D3 (168 atoms): 477 s on 16 vCPUs (Intel Xeon).", "r²SCAN+rVV10 potentials and edges of a bulk crystal in our DFT code (8 atoms): 5 s on 16 vCPUs (AMD EPYC).", "HSE06 band edges of a bulk crystal in our DFT code (8 atoms): 17 s on 16 vCPUs (AMD EPYC).", "r²SCAN+rVV10 relaxation of a slab in our DFT code, 5 runs (72 to 168 atoms): 102 to 1,179 s each on 16 vCPUs (AMD EPYC).", "r²SCAN+rVV10 single point of a slab in our DFT code, 2 runs (168 atoms): 306 to 395 s each on 60 vCPUs (AMD EPYC).", "r²SCAN+rVV10 single point of a slab in our DFT code, 3 runs (72 to 96 atoms): 91 to 203 s each on 16 vCPUs (AMD EPYC, Intel Xeon)."]}